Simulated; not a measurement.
{"material": "Immm Na₂PtO₂(011) on Pmc2₁ AlGaN₂(010) [wurtzite (10-10)]", "family": "junctions of semiconductors and insulators", "design": {"substrate": "AlGaN2", "film": "Na2PtO2", "fit": 1}, "method": "One abrupt interface between two stoichiometric slabs in vacuum, at 0 K, with the film strained to the substrate. Indices are on the axes of each space group's standard setting. Each crystal was relaxed beforehand in r²SCAN+rVV10 in VASP. The learned potential PET-MAD ranked its faces and endings, and with D3 chose the arrangement, and but for magnetic metals and some other magnets set the film's thinning and inner displacements and each slab's far face, which DFT holds as they are. r²SCAN+rVV10 in our DFT code (PAW, 480 eV, dipole correction) relaxed up to 6 Å on each side of the interface, and the same atoms of each slab alone, for up to three pairs of endings. The values are those of the pair with the highest work of separation less the cost of its two cuts, which is the potential's less what the bare slabs gain in DFT. Band edges are those of the unstrained bulk crystals in HSE06, plus any spin–orbit shift from r²SCAN in VASP, lined up by the atoms' potentials in each slab's middle, and followed to the interface along any field there.", "check_against_measurements": {"summary": "The valence offsets were compared with published measurements on 103 pairs, whatever face was measured, and the conduction offsets on 40, many of them derived from measured gaps. They were 0.91 and 0.93 eV off (root mean square). Half of the valence offsets were within 0.38 eV, but 19 missed by over 1 eV, and the worst by 3.9 eV. Sorted afterwards, those with a face that is said to be made neutral by a partly filled plane, or with a warning of a field, did no better than predicting no change, and those with a gap of over 6 eV were about 1.2 eV off. The work and the dipole are unchecked. About a fifth of the library was added after this comparison: most of its magnets, ordered alloys and semimetals, every crystal of over 24 atoms, and those with Pr, Nd or a noble gas.", "properties": {"valence offset": {"bar": "missed, with a mean error in a change of 0.92 eV, against a bar of 0.35 and 1.76 for predicting no change", "least_change_taken_as_resolved": "0.95 eV"}, "conduction offset": {"bar": "missed, with a mean error in a change of 0.70 eV, against a bar of 0.35 and 1.42 for predicting no change", "least_change_taken_as_resolved": "0.95 eV"}}}, "known_limit": "Our DFT code often warns that a k-mesh, which is shifted off Γ, lacks the crystal's symmetry. For 107 bulk crystals with that warning, the HSE06 gaps were within 0.1 eV of VASP's. Its effect on the slabs is untested.", "warnings": ["Under this face, AlGaN₂'s ordered cell has planes with unlike shares of Ga and Al, where a random alloy's are alike. So its bare levels and the values belong to this ordering and ending, and needn't be the alloy's.", "AlGaN₂ is a small ordered cell, which stands for a crystal whose mixed atoms are usually disordered. Its gap and band edges may differ from a random one's by a few tenths of an eV.", "Nothing tests how far the two crystals would react in time, or whether this interface could be grown. Other faces, endings or oxygen contents can give very different values."], "substrate": {"formula": "AlGaN2", "space_group": "Pmc2_1", "lattice_lengths_A": [3.141, 5.435, 5.088], "face": "(010)", "cells_in_the_ending": 1, "outer_planes_before_relaxing": "GaN, AlN at 0.9 Å, AlN at 2.7 Å", "on_the_relaxed_bare_face": "each element's outermost atom lies at a depth of 0.0 Å for N, 0.2 Å for Ga and 0.8 Å for Al", "hse06_gap_eV": 4.39, "r2scan_rvv10_gap_without_spin_orbit_coupling_eV": 3.55, "spin_orbit_coupling_included": true, "bare_ionisation_energy_eV": 6.84, "bare_electron_affinity_eV": 2.45}, "film": {"formula": "Na2PtO2", "space_group": "Immm", "lattice_lengths_A": [3.136, 4.539, 9.351], "face": "(011)", "cells_in_the_ending": 1, "outer_planes_before_relaxing": "Na, O at 0.7 Å, Pt at 1.3 Å, O at 1.9 Å", "on_the_relaxed_bare_face": "each element's outermost atom lies at a depth of 0.0 Å for Na, 0.6 Å for O and 1.2 Å for Pt", "note": "The lattice lengths are the unstrained crystal's, and the bare levels the strained film's.", "hse06_gap_eV": 3.19, "r2scan_rvv10_gap_without_spin_orbit_coupling_eV": 1.97, "spin_orbit_coupling_included": true, "bare_ionisation_energy_eV": 3.13, "bare_electron_affinity_eV": -0.06}, "fit": "2 cells of Na₂PtO₂(011) on 2 of AlGaN₂(010), with [100] along [100], in 32.0 Å² and 114 atoms; the film is strained by +0.2% and −2.1% in the plane and +1.8% along its normal", "values": {"valence_offset_eV": -0.13, "conduction_offset_eV": -1.33, "work_of_separation_J_per_m2": 1.64, "shortest_distance_across_A": 2.12, "interface_dipole_eV": -3.85, "alignment": "between types I and II, as the two valence edges are nearly level"}, "standard_errors": {}, "definitions": {"valence_offset_eV": "The film's valence edge less the substrate's.", "conduction_offset_eV": "The film's conduction edge less the substrate's.", "work_of_separation_J_per_m2": "The energy to part the interface into two relaxed slabs, with the film still strained.", "shortest_distance_across_A": "The shortest distance between an atom of the substrate and one of the film.", "interface_dipole_eV": "How far joining raises the film's levels against the substrate's, from where a common vacuum level puts them."}, "search": ["the learned potential PET-MAD, with D3's dispersion, relaxed 32 placings, and has a work of separation of 1.74 J/m² for this one", "AlGaN₂ ends, before relaxing and in one cell of its face, in GaN, AlN at 0.9 Å, AlN at 2.7 Å", "Na₂PtO₂ ends, before relaxing and in one cell of its face, in Na, O at 0.7 Å, Pt at 1.3 Å, O at 1.9 Å", "AlGaN₂'s indices are on its ordered cell's axes, and its (010) is the (10-10) face of its parent wurtzite"], "other_endings": [], "bonding": "shortest distance across 2.12 Å (O–Ga, the film's atom first); contacts within 1.17 times their covalent radii and 0.7 Å of both atoms' shortest: O–Ga 6.3 per nm² at 2.12 Å, Na–N 6.3 per nm² at 2.29 Å, Na–Al 6.3 per nm² at 2.70 Å", "structure": {"cell_A": [[3.141, 0.0, 0.0], [0.0, 10.175, 0.0], [0.0, 0.0, 53.76]], "symbols": "Ga N Al N N Al N Ga Ga N Al N N Al N Ga Ga N Al N N Al N Ga Ga N Al N N Al N Ga Ga N Al N N Al N Ga Ga N Al N N Al N Ga Ga N Al N N Al N Ga Ga N Al N N Al N Ga Na O Pt O Na Na O Pt O Na Na O Pt O Na Na O Pt O Na Na O Pt O Na Na O Pt O Na Na O Pt O Na Na O Pt O Na Na O Pt O Na Na O Pt O Na", "substrate_atoms": 64, "positions_from_the_learned_potential_A": [[3.14, 0.17, 6.8], [0.0, 1.96, 6.58], [1.57, 2.53, 7.35], [1.57, 4.42, 7.45], [1.57, 1.89, 9.19], [1.57, 0.01, 9.27], [3.14, 4.5, 10.1], [3.14, 2.53, 10.12], [0.0, 0.0, 11.96], [0.0, 1.96, 11.98], [1.57, 2.54, 12.86], [1.57, 4.43, 12.89], [1.57, 1.89, 14.62], [1.57, 0.0, 14.66], [0.0, 4.51, 15.53], [0.0, 2.55, 15.56], [0.0, 0.0, 17.39], [0.0, 1.96, 17.42], [1.57, 2.54, 18.29], [1.57, 4.43, 18.33], [1.57, 1.89, 20.06], [1.57, 0.0, 20.09], [0.0, 4.51, 20.97], [0.0, 2.55, 21.0], [0.0, 0.0, 22.81], [0.03, 1.96, 22.86], [1.61, 2.56, 23.74], [1.57, 4.44, 23.71], [1.66, 1.91, 25.54], [1.58, 10.17, 25.49], [3.12, 4.54, 26.32], [0.11, 2.67, 26.39], [3.14, 5.26, 6.8], [0.0, 7.05, 6.58], [1.57, 7.62, 7.35], [1.57, 9.51, 7.45], [1.57, 6.98, 9.19], [1.57, 5.1, 9.27], [3.14, 9.59, 10.1], [3.14, 7.62, 10.12], [0.0, 5.09, 11.96], [0.0, 7.05, 11.98], [1.57, 7.63, 12.86], [1.57, 9.52, 12.89], [1.57, 6.98, 14.62], [1.57, 5.09, 14.66], [0.0, 9.6, 15.53], [0.0, 7.63, 15.56], [0.0, 5.09, 17.39], [0.0, 7.05, 17.42], [1.57, 7.63, 18.29], [1.57, 9.52, 18.33], [1.57, 6.98, 20.06], [1.57, 5.09, 20.09], [0.0, 9.6, 20.97], [0.0, 7.63, 21.0], [3.14, 5.09, 22.81], [3.12, 7.05, 22.86], [1.54, 7.64, 23.74], [1.57, 9.53, 23.71], [1.49, 6.99, 25.54], [1.56, 5.08, 25.49], [0.02, 9.62, 26.32], [3.04, 7.76, 26.39], [2.38, 8.41, 47.18], [0.8, 6.89, 46.6], [2.37, 5.75, 45.94], [0.8, 4.6, 45.31], [0.8, 8.11, 44.61], [0.81, 5.21, 43.11], [2.38, 3.63, 42.44], [2.38, 7.58, 41.79], [0.81, 6.45, 41.15], [2.38, 4.9, 40.47], [0.81, 7.12, 38.96], [2.38, 5.57, 38.28], [0.81, 4.44, 37.63], [2.38, 3.3, 36.99], [2.38, 6.84, 36.32], [2.38, 3.98, 34.8], [2.38, 7.51, 34.13], [0.81, 6.38, 33.48], [2.38, 5.23, 32.85], [0.8, 3.66, 32.19], [2.31, 5.88, 30.66], [0.52, 4.19, 30.02], [1.05, 8.19, 29.27], [2.66, 7.18, 28.38], [1.07, 5.46, 28.1], [0.8, 3.32, 47.18], [2.37, 1.8, 46.6], [0.8, 0.66, 45.94], [2.37, 9.69, 45.31], [2.37, 3.02, 44.61], [2.38, 0.13, 43.11], [0.81, 8.72, 42.44], [0.81, 2.5, 41.79], [2.38, 1.36, 41.15], [0.81, 9.99, 40.47], [2.38, 2.04, 38.96], [0.81, 0.48, 38.28], [2.38, 9.52, 37.63], [0.81, 8.39, 36.99], [0.81, 1.75, 36.32], [0.81, 9.06, 34.8], [0.81, 2.42, 34.13], [2.38, 1.29, 33.48], [0.81, 0.14, 32.85], [2.39, 8.75, 32.19], [0.83, 0.79, 30.66], [2.61, 9.28, 30.02], [2.08, 3.11, 29.27], [0.48, 2.1, 28.37], [2.07, 0.38, 28.1]], "relaxed_positions_A": [[3.14, 0.17, 6.8], [0.0, 1.96, 6.58], [1.57, 2.53, 7.35], [1.57, 4.42, 7.45], [1.57, 1.89, 9.19], [1.57, 0.01, 9.27], [3.14, 4.5, 10.1], [3.14, 2.53, 10.12], [0.0, 0.0, 11.96], [0.0, 1.96, 11.98], [1.57, 2.54, 12.86], [1.57, 4.43, 12.89], [1.57, 1.89, 14.62], [1.57, 0.0, 14.66], [0.0, 4.51, 15.53], [0.0, 2.55, 15.56], [0.0, 0.0, 17.39], [0.0, 1.96, 17.42], [1.57, 2.54, 18.29], [1.57, 4.43, 18.33], [1.57, 1.89, 20.06], [1.57, 0.0, 20.09], [0.0, 4.51, 20.97], [0.0, 2.55, 21.0], [0.0, 0.0, 22.81], [0.03, 1.96, 22.86], [1.61, 2.55, 23.74], [1.57, 4.44, 23.72], [1.66, 1.9, 25.55], [1.58, 10.16, 25.49], [3.12, 4.53, 26.34], [0.11, 2.66, 26.39], [3.14, 5.26, 6.8], [0.0, 7.05, 6.58], [1.57, 7.62, 7.35], [1.57, 9.51, 7.45], [1.57, 6.98, 9.19], [1.57, 5.1, 9.27], [3.14, 9.59, 10.1], [3.14, 7.62, 10.12], [0.0, 5.09, 11.96], [0.0, 7.05, 11.98], [1.57, 7.63, 12.86], [1.57, 9.52, 12.89], [1.57, 6.98, 14.62], [1.57, 5.09, 14.66], [0.0, 9.6, 15.53], [0.0, 7.63, 15.56], [0.0, 5.09, 17.39], [0.0, 7.05, 17.42], [1.57, 7.63, 18.29], [1.57, 9.52, 18.33], [1.57, 6.98, 20.06], [1.57, 5.09, 20.09], [0.0, 9.6, 20.97], [0.0, 7.63, 21.0], [3.14, 5.09, 22.81], [3.11, 7.05, 22.86], [1.54, 7.64, 23.74], [1.57, 9.52, 23.72], [1.48, 6.98, 25.55], [1.56, 5.07, 25.49], [0.02, 9.62, 26.34], [3.04, 7.75, 26.39], [2.37, 8.43, 47.22], [0.79, 6.91, 46.64], [2.36, 5.77, 45.99], [0.79, 4.62, 45.35], [0.79, 8.13, 44.65], [0.8, 5.23, 43.15], [2.37, 3.65, 42.48], [2.37, 7.6, 41.84], [0.8, 6.47, 41.19], [2.37, 4.92, 40.52], [0.8, 7.14, 39.0], [2.37, 5.59, 38.33], [0.8, 4.45, 37.68], [2.37, 3.32, 37.03], [2.37, 6.86, 36.36], [2.37, 3.99, 34.84], [2.37, 7.53, 34.17], [0.8, 6.39, 33.52], [2.37, 5.24, 32.88], [0.8, 3.67, 32.21], [2.33, 5.9, 30.68], [0.55, 4.2, 30.04], [1.04, 8.21, 29.29], [2.64, 7.2, 28.4], [1.07, 5.48, 28.12], [0.8, 3.34, 47.22], [2.36, 1.82, 46.64], [0.79, 0.68, 45.99], [2.36, 9.7, 45.35], [2.36, 3.04, 44.65], [2.37, 0.14, 43.15], [0.8, 8.73, 42.48], [0.8, 2.51, 41.84], [2.37, 1.38, 41.19], [0.8, 10.01, 40.52], [2.37, 2.05, 39.0], [0.8, 0.5, 38.33], [2.37, 9.54, 37.68], [0.8, 8.41, 37.03], [0.8, 1.77, 36.36], [0.8, 9.08, 34.84], [0.8, 2.44, 34.17], [2.37, 1.31, 33.52], [0.8, 0.16, 32.88], [2.38, 8.76, 32.22], [0.82, 0.82, 30.68], [2.6, 9.29, 30.04], [2.1, 3.12, 29.29], [0.5, 2.11, 28.39], [2.07, 0.39, 28.12]], "largest_force_eV_per_A": 0.062}, "run_times": ["structure search with the learned potential PET-MAD and D3 (114 atoms): 302 s on 16 vCPUs (Intel Xeon).", "r²SCAN+rVV10 potentials and edges of a bulk crystal in our DFT code, 2 runs (5 to 8 atoms): 5 s each on 16 vCPUs (AMD EPYC).", "HSE06 band edges of a bulk crystal in our DFT code, 2 runs (5 to 8 atoms): 7 s each on 16 vCPUs (AMD EPYC).", "r²SCAN+rVV10 relaxation of a slab in our DFT code, 3 runs (50 to 114 atoms): 39 to 232 s each on 16 vCPUs (AMD EPYC).", "r²SCAN+rVV10 single point of a slab in our DFT code, 3 runs (50 to 114 atoms): 37 to 102 s each on 16 vCPUs (AMD EPYC, Intel Xeon)."]}